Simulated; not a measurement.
{"material": "P6₃/mmc Be(10-10) on P4₃2₁2 ZnP₂(001)", "family": "metals on semiconductors and insulators", "design": {"substrate": "ZnP2", "film": "Be", "fit": 1}, "method": "One abrupt interface between two stoichiometric slabs in vacuum, at 0 K, with the film strained to the substrate. Indices are on the axes of each space group's standard setting. Each crystal was relaxed beforehand in r²SCAN+rVV10 in VASP. The learned potential PET-MAD ranked its faces and endings, and with D3 chose the arrangement, and but for magnetic metals and some other magnets set the film's thinning and inner displacements and each slab's far face, which DFT holds as they are. r²SCAN+rVV10 in our DFT code (PAW, 480 eV, dipole correction) relaxed up to 6 Å on each side of the interface, and the same atoms of each slab alone, for up to three pairs of endings. The values are those of the pair with the highest work of separation less the cost of its two cuts, which is the potential's less what the bare slabs gain in DFT. Band edges are those of the unstrained bulk crystals in HSE06, plus any spin–orbit shift from r²SCAN in VASP, lined up by the atoms' potentials in each slab's middle, and followed to the interface along any field there.", "check_against_measurements": {"summary": "The barriers were compared with published measurements on 249 pairs, whatever face was measured and with a pair's two barriers related by its measured gap, and were 0.45 eV off for electrons and 0.53 for holes (root mean square), with the largest misses on wide gaps. Their differences between two substrates under one metal beat predicting none, though for electrons only narrowly without the gaps of over 5 eV, but those between two metals on one substrate didn't: they were 0.44 eV off against 0.38, though 70% of those measured at 0.2 eV or more had the right sign. The works were compared with those of 62 pairs, mostly from liquid drops on ceramics or glass and then raised by 28% (the median by which the solid metals' calculated surface energies exceed their liquids' measured surface tensions), and were 0.76 J/m² too high on average, most of all on nitrides, SiC and diamond, and their differences were worse than predicting none (1.04 against 0.54 J/m²). The dipole is unchecked. Where two metals' barriers were calculated to differ by 0.65 eV or more, the measured difference was typically a third of that, so a ranking of metals is the calculation's, and may not hold in real contacts. The 25 electron barriers that were calculated at 0.6 eV or less, with 1.5 eV or more for holes, were 0.5 eV too low on average. About a fifth of the library was added after this comparison: most of its magnets, ordered alloys and semimetals, every crystal of over 24 atoms, and those with Pr, Nd or a noble gas. Eleven electron barriers with those metals, seven of them Cr's, were then 0.77 eV off, or 0.43 without Cr on BN, which was 2.2 eV too low. Three more were stopped unfinished.", "properties": {"electron barrier": {"bar": "missed, with an error in a change of substrate of 0.63 eV, against a bar of 0.40 and 1.31 for predicting no change", "least_change_taken_as_resolved": "0.65 eV"}, "hole barrier": {"bar": "missed, with an error in a change of substrate of 0.80 eV, against a bar of 0.40 and 1.71 for predicting no change", "least_change_taken_as_resolved": "0.8 eV"}}, "failed": {"a barrier's change between two metals on one substrate": "an error of 0.44 eV, against a bar of 0.40 and 0.38 for predicting no change", "work of separation": "an error in a change of 1.04 J/m², against a bar of 0.45 and 0.54 for predicting no change"}}, "known_limit": "Against measurements of liquid metals on crystals with a gap, this method's works of separation did worse than predicting no change. They are those of ideal, clean faces, and can be many times the measured ones, above all on diamond, SiC and nitrides.", "warnings": ["Nothing tests how far the two crystals would react in time, or whether this interface could be grown. Other faces, endings or oxygen contents can give very different values."], "substrate": {"formula": "ZnP2", "space_group": "P4_32_12", "lattice_lengths_A": [5.037, 5.037, 18.366], "face": "(001)", "cells_in_the_ending": 1, "outer_planes_before_relaxing": "ZnP, P₂ at 1.4 Å, ZnP at 2.7 Å", "on_the_relaxed_bare_face": "each element's outermost atom lies at a depth of 0.0 Å for P and 0.4 Å for Zn", "hse06_gap_eV": 2.12, "r2scan_rvv10_gap_without_spin_orbit_coupling_eV": 1.59, "spin_orbit_coupling_included": true, "bare_ionisation_energy_eV": 5.4, "bare_electron_affinity_eV": 3.27}, "film": {"formula": "Be", "space_group": "P6_3/mmc", "lattice_lengths_A": [2.261, 2.261, 3.574], "face": "(10-10)", "cells_in_the_ending": 1, "outer_planes_before_relaxing": "Be, Be at 0.7 Å, Be at 2.0 Å, Be at 2.6 Å", "note": "The lattice lengths are the unstrained crystal's, and the bare levels the strained film's.", "bare_work_function_eV": 4.51}, "fit": "6 cells of Be(10-10) on 2 of ZnP₂(001), with [1-210] along [110], in 50.7 Å² and 120 atoms; the film is strained by +5.0% and −0.4% in the plane and −1.1% along its normal", "values": {"electron_barrier_eV": 0.94, "hole_barrier_eV": 1.19, "work_of_separation_J_per_m2": 1.28, "shortest_distance_across_A": 2.13, "interface_dipole_eV": 0.3}, "standard_errors": {}, "definitions": {"electron_barrier_eV": "The substrate's conduction edge less the Fermi level.", "hole_barrier_eV": "The Fermi level less the substrate's valence edge.", "work_of_separation_J_per_m2": "The energy to part the interface into two relaxed slabs, with the film still strained.", "shortest_distance_across_A": "The shortest distance between an atom of the substrate and one of the film.", "interface_dipole_eV": "How far joining raises the film's levels against the substrate's, from where a common vacuum level puts them."}, "search": ["the learned potential PET-MAD, with D3's dispersion, relaxed 32 placings, and has a work of separation of 1.46 J/m² for this one", "ZnP₂ ends, before relaxing and in one cell of its face, in ZnP, P₂ at 1.4 Å, ZnP at 2.7 Å", "Be ends, before relaxing and in one cell of its face, in Be, Be at 0.7 Å, Be at 2.0 Å, Be at 2.6 Å"], "other_endings": [], "bonding": "shortest distance across 2.13 Å (Be–P, the film's atom first); contacts within 1.17 times their covalent radii and 0.7 Å of both atoms' shortest: Be–P 5.9 per nm² at 2.13–2.29 Å, Be–Zn 5.9 per nm² at 2.27–2.43 Å", "structure": {"cell_A": [[5.037, 5.037, 0.0], [-5.037, 5.037, 0.0], [0.0, 0.0, 43.2]], "symbols": "Zn P P P P Zn Zn P P P P Zn Zn P P P P Zn Zn P P P P Zn Zn P P P P Zn Zn P P P P Zn Zn P P P P Zn Zn P P P P Zn Be Be Be Be Be Be Be Be Be Be Be Be Be Be Be Be Be Be Be Be Be Be Be Be Be Be Be Be Be Be Be Be Be Be Be Be Be Be Be Be Be Be Be Be Be Be Be Be Be Be Be Be Be Be Be Be Be Be Be Be Be Be Be Be Be Be Be Be Be Be Be Be", "substrate_atoms": 48, "positions_from_the_learned_potential_A": [[2.03, 4.4, 7.75], [-1.41, 6.05, 7.34], [-2.4, 7.43, 8.69], [0.03, 0.04, 8.74], [0.97, 1.59, 9.93], [-0.7, 8.3, 10.08], [-3.29, 5.72, 11.93], [3.43, 4.04, 12.09], [-0.04, 9.98, 13.28], [-2.48, 7.46, 13.32], [-0.91, 6.56, 14.51], [0.77, 3.2, 14.66], [-1.84, 5.81, 16.53], [1.52, 4.12, 16.68], [2.42, 2.56, 17.87], [4.94, 5.0, 17.91], [-0.99, 8.46, 19.1], [0.69, 1.74, 19.25], [3.26, 4.32, 21.11], [-3.42, 6.02, 21.25], [0.04, 0.05, 22.41], [2.43, 2.62, 22.5], [0.79, 3.41, 23.69], [-0.8, 6.93, 23.85], [-3.0, 4.4, 7.75], [3.63, 6.05, 7.34], [2.63, 7.43, 8.69], [0.03, 5.07, 8.74], [0.97, 6.63, 9.93], [-0.7, 3.27, 10.08], [1.74, 5.72, 11.93], [-1.61, 4.04, 12.09], [-0.04, 4.94, 13.28], [2.56, 7.46, 13.32], [-0.91, 1.52, 14.51], [0.77, 8.24, 14.66], [3.2, 5.81, 16.53], [-3.52, 4.12, 16.68], [2.42, 7.6, 17.87], [-0.1, 5.0, 17.91], [-0.98, 3.42, 19.1], [0.68, 6.77, 19.25], [-1.73, 4.35, 21.1], [1.56, 5.99, 21.25], [-0.01, 5.13, 22.5], [-2.56, 2.58, 22.42], [1.09, 8.68, 23.71], [-0.93, 1.67, 23.79], [-0.85, 9.18, 35.86], [1.25, 8.77, 35.37], [-1.69, 8.35, 33.98], [0.41, 7.93, 33.46], [-0.85, 9.18, 32.08], [1.25, 8.76, 31.53], [-1.69, 8.34, 30.2], [0.42, 7.93, 29.62], [-0.85, 9.18, 28.29], [1.25, 8.76, 27.63], [-1.66, 8.36, 26.34], [0.4, 7.92, 25.66], [1.67, 6.67, 35.86], [3.76, 6.25, 35.37], [0.83, 5.83, 33.98], [2.93, 5.41, 33.46], [1.67, 6.67, 32.08], [3.77, 6.25, 31.53], [0.83, 5.83, 30.2], [2.92, 5.4, 29.64], [1.67, 6.66, 28.29], [3.74, 6.22, 27.76], [0.85, 5.86, 26.35], [2.99, 5.46, 25.79], [-2.53, 7.51, 35.86], [-0.43, 7.09, 35.37], [-3.37, 6.67, 33.98], [-1.27, 6.25, 33.46], [-2.53, 7.51, 32.08], [-0.43, 7.09, 31.53], [-3.37, 6.67, 30.2], [-1.27, 6.25, 29.65], [-2.5, 7.49, 28.24], [-0.39, 7.12, 27.72], [-3.37, 6.64, 26.36], [-1.28, 6.23, 25.96], [-0.01, 4.99, 35.86], [2.09, 4.57, 35.37], [-0.85, 4.15, 33.98], [1.25, 3.73, 33.46], [-0.01, 4.99, 32.08], [2.09, 4.57, 31.53], [-0.85, 4.15, 30.2], [1.25, 3.73, 29.6], [-0.03, 5.01, 28.24], [2.1, 4.57, 27.65], [-0.88, 4.14, 26.37], [1.26, 3.75, 25.71], [-4.21, 5.83, 35.86], [-2.11, 5.41, 35.37], [-0.01, 10.02, 33.98], [-2.95, 4.57, 33.46], [-4.21, 5.83, 32.08], [-2.11, 5.41, 31.53], [-0.01, 10.02, 30.2], [-2.95, 4.56, 29.62], [-4.22, 5.83, 28.28], [-2.16, 5.36, 27.71], [-0.02, 10.04, 26.36], [-2.98, 4.53, 25.56], [-1.69, 3.31, 35.86], [0.41, 2.89, 35.37], [2.51, 7.51, 33.98], [-0.43, 2.05, 33.46], [-1.69, 3.31, 32.08], [0.41, 2.89, 31.53], [2.51, 7.5, 30.2], [-0.42, 2.05, 29.64], [-1.68, 3.3, 28.28], [0.44, 2.92, 27.68], [2.52, 7.49, 26.35], [-0.43, 2.04, 25.96]], "relaxed_positions_A": [[2.03, 4.4, 7.75], [-1.41, 6.05, 7.34], [-2.4, 7.43, 8.69], [0.03, 0.04, 8.74], [0.97, 1.59, 9.93], [-0.7, 8.3, 10.08], [-3.29, 5.72, 11.93], [3.43, 4.04, 12.09], [-0.04, 9.98, 13.28], [-2.48, 7.46, 13.32], [-0.91, 6.56, 14.51], [0.77, 3.2, 14.66], [-1.84, 5.81, 16.53], [1.52, 4.12, 16.68], [2.42, 2.56, 17.87], [4.94, 5.0, 17.91], [-1.01, 8.47, 19.11], [0.68, 1.75, 19.25], [3.23, 4.33, 21.11], [-3.45, 6.03, 21.26], [0.03, 0.02, 22.44], [2.44, 2.61, 22.51], [0.8, 3.42, 23.7], [-0.79, 6.92, 23.86], [-3.0, 4.4, 7.75], [3.63, 6.05, 7.34], [2.63, 7.43, 8.69], [0.03, 5.07, 8.74], [0.97, 6.63, 9.93], [-0.7, 3.27, 10.08], [1.74, 5.72, 11.93], [-1.61, 4.04, 12.09], [-0.04, 4.94, 13.28], [2.56, 7.46, 13.32], [-0.91, 1.52, 14.51], [0.77, 8.24, 14.66], [3.2, 5.81, 16.53], [-3.52, 4.12, 16.68], [2.42, 7.6, 17.87], [-0.1, 5.0, 17.91], [-1.0, 3.44, 19.11], [0.67, 6.79, 19.25], [-1.75, 4.36, 21.11], [1.54, 6.01, 21.27], [-0.01, 5.12, 22.52], [-2.55, 2.58, 22.44], [1.11, 8.68, 23.74], [-0.91, 1.66, 23.8], [-0.83, 9.19, 35.96], [1.27, 8.77, 35.47], [-1.67, 8.35, 34.09], [0.43, 7.93, 33.56], [-0.83, 9.19, 32.18], [1.27, 8.77, 31.64], [-1.67, 8.35, 30.3], [0.44, 7.94, 29.69], [-0.83, 9.18, 28.35], [1.28, 8.78, 27.63], [-1.64, 8.36, 26.36], [0.41, 7.91, 25.73], [1.69, 6.67, 35.96], [3.79, 6.25, 35.47], [0.85, 5.83, 34.09], [2.95, 5.41, 33.56], [1.69, 6.67, 32.18], [3.79, 6.25, 31.64], [0.85, 5.83, 30.3], [2.94, 5.4, 29.7], [1.69, 6.67, 28.36], [3.77, 6.23, 27.81], [0.87, 5.87, 26.4], [3.0, 5.47, 25.84], [-2.51, 7.51, 35.96], [-0.41, 7.09, 35.47], [-3.35, 6.67, 34.09], [-1.25, 6.25, 33.56], [-2.51, 7.51, 32.18], [-0.41, 7.09, 31.64], [-3.35, 6.67, 30.3], [-1.24, 6.25, 29.72], [-2.49, 7.49, 28.3], [-0.38, 7.12, 27.79], [-3.36, 6.63, 26.41], [-1.25, 6.24, 26.01], [0.01, 4.99, 35.96], [2.11, 4.57, 35.47], [-0.83, 4.15, 34.09], [1.27, 3.73, 33.56], [0.01, 4.99, 32.18], [2.11, 4.57, 31.64], [-0.83, 4.15, 30.3], [1.27, 3.73, 29.65], [-0.01, 5.01, 28.31], [2.11, 4.57, 27.68], [-0.87, 4.14, 26.43], [1.28, 3.77, 25.74], [-4.19, 5.83, 35.96], [-2.09, 5.41, 35.47], [0.01, 10.03, 34.09], [-2.92, 4.57, 33.56], [-4.18, 5.83, 32.18], [-2.09, 5.41, 31.64], [0.01, 10.02, 30.3], [-2.94, 4.56, 29.68], [-4.19, 5.84, 28.35], [-2.12, 5.38, 27.77], [0.0, 10.04, 26.39], [-2.96, 4.54, 25.61], [-1.67, 3.31, 35.96], [0.43, 2.89, 35.47], [2.53, 7.51, 34.09], [-0.41, 2.05, 33.56], [-1.67, 3.31, 32.18], [0.43, 2.89, 31.64], [2.53, 7.51, 30.3], [-0.41, 2.05, 29.71], [-1.66, 3.31, 28.35], [0.45, 2.92, 27.71], [2.54, 7.5, 26.38], [-0.42, 2.03, 25.99]], "largest_force_eV_per_A": 0.058}, "run_times": ["structure search with the learned potential PET-MAD and D3 (120 atoms): 149 s on 16 vCPUs (AMD EPYC).", "r²SCAN+rVV10 potentials and edges of a bulk crystal in our DFT code (24 atoms): 7 s on 16 vCPUs (AMD EPYC).", "HSE06 band edges of a bulk crystal in our DFT code (24 atoms): 18 s on 60 vCPUs (AMD EPYC).", "r²SCAN+rVV10 relaxation of a slab in our DFT code, 3 runs (48 to 120 atoms): 24 to 102 s each on 16 vCPUs (AMD EPYC, Intel Xeon).", "r²SCAN+rVV10 single point of a slab in our DFT code, 3 runs (48 to 120 atoms): 18 to 117 s each on 16 vCPUs (AMD EPYC, Intel Xeon)."]}